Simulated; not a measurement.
{"formula": "FrAg4Cl7", "space_group": "Immm", "property": "orbital make-up of the electronic states", "method": {"name": "r²SCAN+rVV10, with Löwdin's projections of the states", "program": "our DFT code", "known_error": "In our tests on 61 crystals, our DFT code and VASP agreed within 0.05 eV on a centre and 1 point on a share nine times in ten, but another choice of orbitals often changes a share by 10 to 60% of itself, and typically moves a centre by 0.1 eV, or by 0.3 for an early metal's d and 0.7 for a metal's p."}, "notes": ["Our DFT code projects the states on free atoms' orbitals, made orthogonal by Löwdin's method, and our own script averages over energy, so counts and shares are approximate.", "A shell's centre is the mean energy of the middle 80% of its filled states, over all its element's atoms, and its marks are the means around their 10% and 90% points. Its count includes its share of the bonds, so a formally empty shell has one too.", "Energies are from the Fermi level, and states are counted down to −12 eV, or −17 for Cl 3p. A shell may have gaps between its marks, so its centre is a mean and needn't be a level. Weight in a distant band can pull a mark far out, and the centre too.", "Densities of states are of both spins, and are converged to about 5%, except beside narrow peaks and in dips. Those at the Fermi level are averaged over about 0.1 eV, so beside a steep edge they take in its tail.", "The empty d shell of Fr isn't projected on, though those of Ca, Sr and Ba are. So the other atoms' figures take in part of that weight, and can read up to about a fifth higher than they would beside one of those three.", "The rest of the states lies in shells that aren't named, such as most elements' outer s, or in no orbital, as between the atoms. Most metals' empty p shells aren't projected on, so their neighbours' counts and shares take in part of that weight.", "The values leave out spin–orbit coupling.", "The remaining notes are on the crystal's structure and ground state.", "Nearly all the compounds of Fr from which the hull is built are copies of like elements' compounds, so a missing competing phase is likelier than usual.", "Without a U, r²SCAN+rVV10 can turn an insulating oxide or halide with moments into a metal.", "r²SCAN+rVV10 can give a metal moments that are too large, or that the real one lacks, and can choose the wrong order."], "caution": "The crystal's structure or ground state is in some doubt; see the notes after the results.", "structure": {"cell": {"a": 5.266, "b": 5.59, "c": 20.183}, "sites": [["Fr", "2a", 0, 0, 0], ["Ag", "4i", 0, 0, 0.3785], ["Ag", "4j", 0.5, 0, 0.2486], ["Cl", "2c", 0.5, 0.5, 0], ["Cl", "4i", 0, 0, 0.2521], ["Cl", "4j", 0.5, 0, 0.1239], ["Cl", "4j", 0.5, 0, 0.3754]], "relaxed_in": "r²SCAN+rVV10", "starting_structure": "a guess, made by putting other elements into another crystal's structure, with its cell estimated from like compounds, by learned potentials and a fit to DFT's volumes"}, "values": {"filled_shells": {"Ag 4d": {"electrons_per_atom": 9.7, "centre_eV": -2.85, "lower_mark_eV": -4.5, "upper_mark_eV": -1.1}, "Cl 3p": {"electrons_per_atom": 5.5, "centre_eV": -2.78, "lower_mark_eV": -4.8, "upper_mark_eV": -0.9}}, "states_at_the_fermi_level_per_eV_per_atom": 0.55, "mean_states_per_eV_per_atom_in_ranges_from_the_fermi_level": {"−1.5 to 0 eV": 0.76, "−0.3 to 0 eV": 0.7, "0 to 0.3 eV": 0.41, "0 to 1.5 eV": 0.11}, "shares_at_the_fermi_level_percent": {"Cl 3p": 58, "Ag 4d": 41, "the rest": 2}, "states_at_the_fermi_level_per_eV_per_atom_of_its_element": {"Ag 4d": 0.68, "Cl 3p": 0.55}}, "ground_state": {"method": "r²SCAN+rVV10", "program": "our DFT code", "energy_above_hull_meV_per_atom": 11, "magnetic_order": "ferromagnetic", "kind_of_order_is_decided_in_this_method": false}, "notes_on_the_results": {"notes": ["Within 1.5 eV of the Fermi level the density of states, per eV and atom and averaged over about 0.1 eV, is highest (1.63) at the lower end of that range. Within 1.5 eV of the Fermi level it is lowest (0.000) at the upper end of that range.", "The remaining notes are on the crystal's structure and ground state.", "The magnetic order is undecided, since the lowest states are too close to rank with confidence."]}, "run_times": {"this_property": ["Our DFT code, r²SCAN+rVV10 single point with density of states (12 atoms, 7×7×7 k-mesh, 13×13×13 k-mesh for the density of states, spin-polarised): 4.0 min on 16 vCPUs (Intel Xeon)."]}}